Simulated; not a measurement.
{"formula": "CsEu(BH4)3", "space_group": "P2_12_12", "property": "Bader charges", "method": {"name": "r²SCAN, with Bader's analysis of the density", "program": "our DFT code", "known_error": "In our tests on over 100 crystals, our DFT code's and VASP's mean charges of an element differed by 0.01 e in the median, and by about 0.3 e at most, in perchlorates, where our DFT code's match a calculation with all the electrons."}, "notes": ["A Bader charge is not an oxidation state: in a salt it's usually smaller, and in an alloy it also counts how the atoms share the space.", "Our own script averages the atoms' charges, and gives any maximum of the density on a bond between two like atoms of a non-metal or metalloid to those atoms.", "The remaining notes are on the crystal's structure and ground state.", "r²SCAN can make the volume of a compound of divalent Eu 5% too small.", "r²SCAN puts europium's filled 4f states too high, so the real gap may be much wider than r²SCAN's.", "r²SCAN can choose the wrong magnetic order, or give one to a crystal that really has none."], "caution": "The crystal's structure or ground state is in some doubt; see the notes after the results.", "values": {"mean_charges_e": {"Cs": 0.89, "Eu": 1.59, "B": 1.79, "H": -0.65}, "mean_basin_volumes_Å3": {"Cs": 38.9, "Eu": 19.2, "B": 3.7, "H": 10.2}}, "structure": {"cell": {"a": 7.811, "b": 8.139, "c": 6.028}, "sites": [["Cs", "2a", 0, 0, 0.0475], ["Eu", "2b", 0, 0.5, 0.4831], ["B", "2b", 0, 0.5, 0.9838], ["B", "4c", 0.19, 0.8121, 0.5653], ["H", "4c", 0.0741, 0.602, 0.0982], ["H", "4c", 0.1062, 0.4292, 0.8691], ["H", "4c", 0.0625, 0.7682, 0.6642], ["H", "4c", 0.1839, 0.2777, 0.323], ["H", "4c", 0.2019, 0.745, 0.3845], ["H", "4c", 0.1799, 0.9608, 0.5391]], "relaxed_in": "r²SCAN", "starting_structure": "a guess, made by putting other elements into another crystal's structure, and relaxing or resizing it with learned potentials"}, "ground_state": {"method": "r²SCAN", "program": "our DFT code", "energy_above_hull_meV_per_atom": 0, "magnetic_order": "ferromagnetic", "kind_of_order_is_decided_in_this_method": false}, "notes_on_the_results": {"notes": ["The remaining notes are on the crystal's structure and ground state.", "The magnetic order is undecided, since the lowest states are too close to rank with confidence.", "The gap depends on the order: in r²SCAN and on the same k-points, another state, with opposed spins and no net moment, has a gap that is 0.17 eV wider."]}, "run_times": {"this_property": ["Our DFT code, r²SCAN single point with Bader charges (34 atoms, 128 k-points, spin-polarised): 66 s on 16 vCPUs (Intel Xeon)."]}}